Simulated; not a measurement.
{"series": "Reactions with AlH3 in the gas: exchange of ligands, by its Al–H, at a precursor's N(CH3)2", "what_changes": "the precursor, which may be a fragment of one or the product of its earlier exchanges, and may never have been made", "about": "These values are gathered from the members' own records, and the series may have further members that aren't given here. A pair of members is compared in the methods that have both. The methods disagree on it if two put it in opposite orders, each by more than any stated margin, and it's otherwise too close to tell if one is within that margin. Signs are counted likewise. A percentage is null where the mean size is within the margin. Agreement between methods doesn't show that they're right.", "quantities": [{"quantity": "the reaction's enthalpy at 298 K, in kJ/mol", "methods_and_checks": ["Single points in def2-TZVPD in PySCF, on ωB97X-D3(BJ) structures (or in a few cases ωB97X-V's) that the learned potential OrbMol-v2 proposed, with harmonic thermal terms. Each is one reaction of free molecules in the gas, which was listed by rule, and the pair may react faster in another way. Against measurements on small molecules, ωB97M-V missed three of our five marks. Its reaction enthalpies are off by 7 kJ/mol on average (8%) in 27 cases with no transition metal, which passed, and by 20 (24%) in 14 with one, which missed. Its 16 rates of abstraction are off threefold on average, which passed. Its 12 other rates are off twentyfold, and their changes between like cases by 106%, which missed. The worst are its only two of transition metals: Ti(NMe2)4 with NH3 is ten million times too slow, for no known reason, and Fe(CO)4 with H2, which changes spin, 20,000 times too fast. Its 20 activation energies are off by 7 kJ/mol (42%), which missed. In that order CCSD(T), which lacks that Ti case, is off by 6%, 16%, elevenfold, eightfold and 21%. Four more cases have no calculated rate. Nearly all the rates are of silanes and germanes, and none is of Mo, W, Ru, Rh or Ir, nor of an exchange between centres, a silylation, an addition to an oxo or a transfer of O."], "members": [{"member": "Al(N(CH3)2)3 + AlH3 → AlH(N(CH3)2)2 + AlH2(N(CH3)2)", "note": "Its own record has doubts.", "ωB97M-V": -22.4, "PW6B95-D3(BJ)": -23.1, "PBE0-D3(BJ)": -24.4, "r²SCAN-D4": -25.5}, {"member": "Hf(N(CH3)2)3Cp + AlH3 → HfH(N(CH3)2)2Cp + AlH2(N(CH3)2) (Cp is cyclopentadienyl, C5H5)", "note": "Its own record has doubts.", "ωB97M-V": -13.4, "PW6B95-D3(BJ)": -12.6, "PBE0-D3(BJ)": -12.6, "r²SCAN-D4": -14.4}, {"member": "Hf(N(CH3)2)4 + AlH3 → HfH(N(CH3)2)3 + AlH2(N(CH3)2)", "note": "Its own record has doubts.", "ωB97M-V": -6.5, "PW6B95-D3(BJ)": -6.4, "PBE0-D3(BJ)": -3.6, "r²SCAN-D4": -7.6}, {"member": "Mo((CH3)3CN)2(N(CH3)2)2 + AlH3 → MoH((CH3)3CN)2(N(CH3)2) + AlH2(N(CH3)2)", "note": "Its own record has doubts.", "ωB97M-V": -50.3, "PW6B95-D3(BJ)": -43.4, "PBE0-D3(BJ)": -39.6, "r²SCAN-D4": -40.8}, {"member": "Mo(N(CH3)2)4 + AlH3 → MoH(N(CH3)2)3 + AlH2(N(CH3)2) (MoH(N(CH3)2)3 as a triplet)", "note": "Its own record has doubts.", "ωB97M-V": -20.1, "PW6B95-D3(BJ)": -14.5, "PBE0-D3(BJ)": -22.3, "r²SCAN-D4": -29.6}, {"member": "Nb((CH3)3CN)(N(CH3)2)3 + AlH3 → NbH((CH3)3CN)(N(CH3)2)2 + AlH2(N(CH3)2)", "note": "Its own record has doubts.", "ωB97M-V": -14.3, "PW6B95-D3(BJ)": -9.6, "PBE0-D3(BJ)": -9.7, "r²SCAN-D4": -11.3}, {"member": "Nb(N(CH3)2)5 + AlH3 → NbH(N(CH3)2)4 + AlH2(N(CH3)2)", "ωB97M-V": -39.7, "PW6B95-D3(BJ)": -33.5, "PBE0-D3(BJ)": -42.8, "r²SCAN-D4": -35.4}, {"member": "Sb(N(CH3)2)3 + AlH3 → SbH(N(CH3)2)2 + AlH2(N(CH3)2)", "note": "Its own record has doubts.", "ωB97M-V": -83.8, "PW6B95-D3(BJ)": -84.3, "PBE0-D3(BJ)": -84.7, "r²SCAN-D4": -87.0}, {"member": "Sc(N(CH3)2)3 + AlH3 → ScH(N(CH3)2)2 + AlH2(N(CH3)2)", "note": "Its own record has doubts.", "ωB97M-V": -3.1, "PW6B95-D3(BJ)": 0.6, "PBE0-D3(BJ)": 1.5, "r²SCAN-D4": 0.3}, {"member": "Si(CH3)3(N(CH3)2) + AlH3 → SiH(CH3)3 + AlH2(N(CH3)2)", "note": "Its own record has doubts.", "ωB97M-V": -40.4, "PW6B95-D3(BJ)": -45.9, "PBE0-D3(BJ)": -43.8, "r²SCAN-D4": -48.2}, {"member": "SiH(N(CH3)2)3 + AlH3 → SiH2(N(CH3)2)2 + AlH2(N(CH3)2)", "note": "Its own record has doubts.", "ωB97M-V": -24.2, "PW6B95-D3(BJ)": -30.8, "PBE0-D3(BJ)": -28.3, "r²SCAN-D4": -32.2}, {"member": "SiH3N(CH3)2 + AlH3 → SiH4 + AlH2(N(CH3)2)", "note": "Its own record has doubts.", "ωB97M-V": -54.0, "PW6B95-D3(BJ)": -56.5, "PBE0-D3(BJ)": -55.3, "r²SCAN-D4": -60.7}, {"member": "Sn(N(CH3)2)4 + AlH3 → SnH(N(CH3)2)3 + AlH2(N(CH3)2)", "note": "Its own record has doubts.", "ωB97M-V": -95.3, "PW6B95-D3(BJ)": -97.9, "PBE0-D3(BJ)": -97.9, "r²SCAN-D4": -101.9}, {"member": "Ta((CH3)3CN)(N(CH3)2)3 + AlH3 → TaH((CH3)3CN)(N(CH3)2)2 + AlH2(N(CH3)2)", "note": "Its own record has doubts.", "ωB97M-V": -9.5, "PW6B95-D3(BJ)": -6.0, "PBE0-D3(BJ)": -7.1, "r²SCAN-D4": -9.3}, {"member": "Ta(N(CH3)2)5 + AlH3 → TaH(N(CH3)2)4 + AlH2(N(CH3)2)", "ωB97M-V": -33.0, "PW6B95-D3(BJ)": -29.1, "PBE0-D3(BJ)": -36.2, "r²SCAN-D4": -35.4}, {"member": "Ti(N(CH3)2)2Cl2 + AlH3 → TiH(N(CH3)2)Cl2 + AlH2(N(CH3)2)", "note": "Its own record has doubts.", "ωB97M-V": 22.0, "PW6B95-D3(BJ)": 29.7, "PBE0-D3(BJ)": 32.1, "r²SCAN-D4": 34.4}, {"member": "Ti(N(CH3)2)3Cp + AlH3 → TiH(N(CH3)2)2Cp + AlH2(N(CH3)2) (Cp is cyclopentadienyl, C5H5)", "note": "Its own record has doubts.", "ωB97M-V": -29.9, "PW6B95-D3(BJ)": -25.0, "PBE0-D3(BJ)": -23.7, "r²SCAN-D4": -20.6}, {"member": "Ti(N(CH3)2)4 + AlH3 → TiH(N(CH3)2)3 + AlH2(N(CH3)2)", "note": "Its own record has doubts.", "ωB97M-V": -7.8, "PW6B95-D3(BJ)": -5.1, "PBE0-D3(BJ)": -0.2, "r²SCAN-D4": -1.5}, {"member": "V(N(CH3)2)4 + AlH3 → VH(N(CH3)2)3 + AlH2(N(CH3)2)", "note": "Its own record has doubts.", "ωB97M-V": -4.8, "PW6B95-D3(BJ)": -0.4, "PBE0-D3(BJ)": 1.5, "r²SCAN-D4": 2.0}, {"member": "W((CH3)3CN)2(N(CH3)2)2 + AlH3 → WH((CH3)3CN)2(N(CH3)2) + AlH2(N(CH3)2)", "note": "Its own record has doubts.", "ωB97M-V": -39.4, "PW6B95-D3(BJ)": -34.9, "PBE0-D3(BJ)": -32.1, "r²SCAN-D4": -34.6}, {"member": "Zr(N(CH3)2)4 + AlH3 → ZrH(N(CH3)2)3 + AlH2(N(CH3)2)", "note": "Its own record has doubts.", "ωB97M-V": -7.8, "PW6B95-D3(BJ)": -6.4, "PBE0-D3(BJ)": -3.0, "r²SCAN-D4": -6.9}], "agreement": {"margin": 4.0, "all methods": {"on_each_member's_sign": {"agree": 16, "disagree": 0, "too_close_to_tell": 5}, "on_each_pair's_order": {"agree": 173, "disagree": 6, "too_close_to_tell": 31}}, "PW6B95-D3(BJ) against ωB97M-V": {"on_each_member's_sign": {"agree": 19, "disagree": 0, "too_close_to_tell": 2}, "on_each_pair's_order": {"agree": 181, "disagree": 1, "too_close_to_tell": 28}, "mean_difference": 2.03, "mean_absolute_difference_as_percent_of_the_mean_size": 12.8, "mean_absolute_difference_in_changes_between_members_as_percent_of_their_mean_size": 15.0}, "PBE0-D3(BJ) against ωB97M-V": {"on_each_member's_sign": {"agree": 16, "disagree": 0, "too_close_to_tell": 5}, "on_each_pair's_order": {"agree": 180, "disagree": 3, "too_close_to_tell": 27}, "mean_difference": 2.17, "mean_absolute_difference_as_percent_of_the_mean_size": 14.7, "mean_absolute_difference_in_changes_between_members_as_percent_of_their_mean_size": 18.4}, "r²SCAN-D4 against ωB97M-V": {"on_each_member's_sign": {"agree": 18, "disagree": 0, "too_close_to_tell": 3}, "on_each_pair's_order": {"agree": 177, "disagree": 4, "too_close_to_tell": 29}, "mean_difference": 0.548, "mean_absolute_difference_as_percent_of_the_mean_size": 17.7, "mean_absolute_difference_in_changes_between_members_as_percent_of_their_mean_size": 24.7}}}, {"quantity": "the enthalpy of the fastest path's highest saddle over the free reactants at 298 K, in kJ/mol", "methods_and_checks": ["Single points in def2-TZVPD in PySCF, on ωB97X-D3(BJ) structures (or in a few cases ωB97X-V's) that the learned potential OrbMol-v2 proposed, with harmonic thermal terms. Each is one reaction of free molecules in the gas, which was listed by rule, and the pair may react faster in another way. Against measurements on small molecules, ωB97M-V missed three of our five marks. Its reaction enthalpies are off by 7 kJ/mol on average (8%) in 27 cases with no transition metal, which passed, and by 20 (24%) in 14 with one, which missed. Its 16 rates of abstraction are off threefold on average, which passed. Its 12 other rates are off twentyfold, and their changes between like cases by 106%, which missed. The worst are its only two of transition metals: Ti(NMe2)4 with NH3 is ten million times too slow, for no known reason, and Fe(CO)4 with H2, which changes spin, 20,000 times too fast. Its 20 activation energies are off by 7 kJ/mol (42%), which missed. In that order CCSD(T), which lacks that Ti case, is off by 6%, 16%, elevenfold, eightfold and 21%. Four more cases have no calculated rate. Nearly all the rates are of silanes and germanes, and none is of Mo, W, Ru, Rh or Ir, nor of an exchange between centres, a silylation, an addition to an oxo or a transfer of O."], "members": [{"member": "Mo((CH3)3CN)2(N(CH3)2)2 + AlH3 → MoH((CH3)3CN)2(N(CH3)2) + AlH2(N(CH3)2)", "note": "Its own record has doubts.", "ωB97M-V": -116.0, "PW6B95-D3(BJ)": -119.1, "PBE0-D3(BJ)": -115.6, "r²SCAN-D4": -113.6}, {"member": "Nb((CH3)3CN)(N(CH3)2)3 + AlH3 → NbH((CH3)3CN)(N(CH3)2)2 + AlH2(N(CH3)2)", "note": "Its own record has doubts.", "ωB97M-V": -116.0, "PW6B95-D3(BJ)": -123.3, "PBE0-D3(BJ)": -120.9, "r²SCAN-D4": -119.5}, {"member": "Sb(N(CH3)2)3 + AlH3 → SbH(N(CH3)2)2 + AlH2(N(CH3)2)", "note": "Its own record has doubts.", "ωB97M-V": -82.5, "PW6B95-D3(BJ)": -94.5, "PBE0-D3(BJ)": -95.8, "r²SCAN-D4": -99.4}, {"member": "Si(CH3)3(N(CH3)2) + AlH3 → SiH(CH3)3 + AlH2(N(CH3)2)", "note": "Its own record has doubts.", "ωB97M-V": -15.8, "PW6B95-D3(BJ)": -25.6, "PBE0-D3(BJ)": -25.3, "r²SCAN-D4": -27.3}, {"member": "SiH(N(CH3)2)3 + AlH3 → SiH2(N(CH3)2)2 + AlH2(N(CH3)2)", "note": "Its own record has doubts.", "ωB97M-V": -56.5, "PW6B95-D3(BJ)": -71.4, "PBE0-D3(BJ)": -69.2, "r²SCAN-D4": -66.1}, {"member": "SiH3N(CH3)2 + AlH3 → SiH4 + AlH2(N(CH3)2)", "note": "Its own record has doubts.", "ωB97M-V": -45.0, "PW6B95-D3(BJ)": -51.7, "PBE0-D3(BJ)": -56.0, "r²SCAN-D4": -57.7}, {"member": "Ta((CH3)3CN)(N(CH3)2)3 + AlH3 → TaH((CH3)3CN)(N(CH3)2)2 + AlH2(N(CH3)2)", "note": "Its own record has doubts.", "ωB97M-V": -117.8, "PW6B95-D3(BJ)": -124.6, "PBE0-D3(BJ)": -122.3, "r²SCAN-D4": -120.7}, {"member": "Ti(N(CH3)2)3Cp + AlH3 → TiH(N(CH3)2)2Cp + AlH2(N(CH3)2) (Cp is cyclopentadienyl, C5H5)", "note": "Its own record has doubts.", "ωB97M-V": -98.9, "PW6B95-D3(BJ)": -106.7, "PBE0-D3(BJ)": -104.0, "r²SCAN-D4": -103.0}, {"member": "V(N(CH3)2)4 + AlH3 → VH(N(CH3)2)3 + AlH2(N(CH3)2)", "note": "Its own record has doubts.", "ωB97M-V": -18.0, "PW6B95-D3(BJ)": -21.2, "PBE0-D3(BJ)": -18.8, "r²SCAN-D4": -16.8}, {"member": "W((CH3)3CN)2(N(CH3)2)2 + AlH3 → WH((CH3)3CN)2(N(CH3)2) + AlH2(N(CH3)2)", "note": "Its own record has doubts.", "ωB97M-V": -100.0, "PW6B95-D3(BJ)": -108.5, "PBE0-D3(BJ)": -103.2, "r²SCAN-D4": -103.6}], "agreement": {"margin": 4.0, "all methods": {"on_each_member's_sign": {"agree": 10, "disagree": 0}, "on_each_pair's_order": {"agree": 39, "disagree": 0, "too_close_to_tell": 6}}, "PW6B95-D3(BJ) against ωB97M-V": {"on_each_member's_sign": {"agree": 10, "disagree": 0}, "on_each_pair's_order": {"agree": 40, "disagree": 0, "too_close_to_tell": 5}, "mean_difference": -8.01, "mean_absolute_difference_as_percent_of_the_mean_size": 10.5, "mean_absolute_difference_in_changes_between_members_as_percent_of_their_mean_size": 9.0}, "PBE0-D3(BJ) against ωB97M-V": {"on_each_member's_sign": {"agree": 10, "disagree": 0}, "on_each_pair's_order": {"agree": 40, "disagree": 0, "too_close_to_tell": 5}, "mean_difference": -6.46, "mean_absolute_difference_as_percent_of_the_mean_size": 8.5, "mean_absolute_difference_in_changes_between_members_as_percent_of_their_mean_size": 12.4}, "r²SCAN-D4 against ωB97M-V": {"on_each_member's_sign": {"agree": 10, "disagree": 0}, "on_each_pair's_order": {"agree": 39, "disagree": 0, "too_close_to_tell": 6}, "mean_difference": -6.12, "mean_absolute_difference_as_percent_of_the_mean_size": 8.9, "mean_absolute_difference_in_changes_between_members_as_percent_of_their_mean_size": 15.8}}}]}